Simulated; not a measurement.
{"formula": "MgPdAl", "space_group": "Pnma", "property": "plasma frequency and Fermi velocity", "method": {"name": "r²SCAN", "program": "The DFT code and BoltzTraP2 26.3.1", "known_error": "In our tests on 28 metals, its plasma frequencies missed the measured ones by 13% in the median and were mostly too high, most of all in the magnets Fe and FeSn, at 1.7 and 2.6 times the measured."}, "notes": ["BoltzTraP2 interpolated the bands from 1200 irreducible k-points. The sums over the Fermi surface are at 300 K, without spin–orbit coupling. The plasma frequency is Drude's, unscreened. All electrons are taken to have one mean free path λ, which isn't calculated. Correlations that make electrons heavier are left out."], "values": {"plasma_frequency_eV": 5.61, "rms_fermi_velocity_1e5_m_per_s": 7.85, "resistivity_times_mean_free_path_1e-16_ohm_m2": 13.0, "lowest_plasma_frequency_eV": 4.76, "highest_plasma_frequency_eV": 6.51, "resistivity_times_mean_free_path_along_best_axis_1e-16_ohm_m2": 9.56, "resistivity_times_mean_free_path_along_worst_axis_1e-16_ohm_m2": 17.9}, "structure": {"cell": {"a": 6.012, "b": 4.152, "c": 7.99}, "sites": [["Mg", "4c", 0.0457, 0.25, 0.1683], ["Pd", "4c", 0.2614, 0.25, 0.8499], ["Al", "4c", 0.1486, 0.25, 0.5396]], "relaxed_in": "r²SCAN", "starting_structure": "a guess, made by putting other elements into a known structure and scaling its cell"}, "ground_state": {"method": "r²SCAN", "program": "dft", "energy_above_hull_meV_per_atom": 24, "magnetic_order": "none"}, "notes_on_the_results": {"notes": ["The plasma frequency is 6.51 eV along b, 5.42 along c and 4.76 along a, with a root mean square of 5.61. On their own k-mesh, these sums have 0.33 states per eV and atom at the Fermi level.", "The resistivity times λ is 9.56 × 10⁻¹⁶ Ω m² along b, 14.4 along c and 17.9 along a, with a harmonic mean of 13.0."]}, "run_times": {"this_property": ["r²SCAN single point with band energies, 7 runs (12 atoms, 240 k-points): from 7 s (bands at 84 k-points) to 29 s (bands at 1,200 k-points) on 16 vCPUs, summing to 98 s.", "BoltzTraP2, band interpolation and Boltzmann transport, 4 runs (12 atoms, 7 bands): from 6 s (192 irreducible k-points) to 14 s (1,200 irreducible k-points) on 4 vCPUs (AMD EPYC), summing to 37 s.", "Together these used 29 vCPU-minutes."]}}